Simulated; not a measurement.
{"formula": "SnB5O7F3", "space_group": "Cmc2_1", "property": "effective masses", "method": {"name": "r²SCAN without spin–orbit coupling or phonons, as the bare bands' conductivity masses, averaged over each edge's carriers at 300 K", "program": "The DFT code and BoltzTraP2 26.3.1"}, "notes": ["A carrier's mass is the harmonic mean over directions.", "The distance to the next band is the least at one k-point, among the states within 0.1 eV of the edge.", "Spin–orbit coupling on its heavy atoms can change the masses markedly.", "Coordinates of k are in the reciprocal axes of the conventional cell.", "The remaining notes are on the crystal's structure and ground state.", "The gap in r²SCAN is typically 20 to 30% too narrow, by our tests.", "With spin–orbit coupling a gap in r²SCAN is usually too narrow, so it needn't be nearer the real one than the gap without."], "caution": "Some of these results are doubtful; see the notes after them.", "structure": {"cell": {"a": 9.973, "b": 8.668, "c": 8.098}, "sites": [["Sn", "4a", 0, 0.2233, 0], ["B", "4a", 0, 0.1804, 0.3765], ["B", "8b", 0.136, 0.359, 0.5698], ["B", "8b", 0.2347, 0.2423, 0.312], ["O", "4a", 0, 0.3157, 0.4905], ["O", "8b", 0.1146, 0.1769, 0.2684], ["O", "8b", 0.1515, 0.2759, 0.7227], ["O", "8b", 0.2436, 0.3249, 0.4549], ["F", "4a", 0, 0.0459, 0.4816], ["F", "8b", 0.134, 0.4811, 0.099]], "relaxed_in": "r²SCAN", "starting_structure": "a guess, made by putting other elements into another crystal's structure, and relaxing or resizing it with learned potentials"}, "values": {"electron_mass_mₑ": 3.4, "electron_masses_by_direction_mₑ": {"along b": 1.6, "along c": 4.5, "along a": 31}, "electron_density_of_states_mass_mₑ": 10, "effective_density_of_conduction_states_at_300_K_per_cm3": 8.3e+20, "conduction_bottom_at": "near k = (0, 0.43, 0.38)", "distance_to_the_next_conduction_band_eV": 0.0, "hole_mass_mₑ": 2.5, "hole_masses_by_direction_mₑ": {"along c": 1.7, "along a": 3.2, "along b": 3.5}, "hole_density_of_states_mass_mₑ": 3.8, "effective_density_of_valence_states_at_300_K_per_cm3": 1.9e+20, "valence_top_at": "near k = (0.6, 0, 0)", "distance_to_the_next_valence_band_eV": 0.11}, "ground_state": {"method": "r²SCAN", "program": "dft", "energy_above_hull_meV_per_atom": 0, "magnetic_order": "none"}, "notes_on_the_results": {"on_the_method": {"known_error": "We have no test on bands as narrow as its electrons', whose masses depend strongly on the functional, and whose real carriers often hop as small polarons, while in our tests the holes' masses of nine semiconductors were 13% off HSE06's."}}, "run_times": {"this_property": ["r²SCAN single point with band energies, 5 runs (32 atoms, 32 k-points): from 12 s (bands at 36 k-points) to 79 s (bands at 320 k-points) on 16 vCPUs (AMD EPYC), summing to 4.5 min.", "r²SCAN single point with band energies (32 atoms, 32 k-points, bands at 2 k-points): 21 s on 4 vCPUs (AMD EPYC).", "BoltzTraP2, band interpolation and Boltzmann transport (32 atoms, 4 bands, 468 irreducible k-points): 5 s on 4 vCPUs (AMD EPYC).", "Together these used 74 vCPU-minutes."]}}